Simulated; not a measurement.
{"series": "OH replaced by X (0.8 per nm², or 1/4 for each (1×1) cell of the unreconstructed face (a tetragonal cell, with twice the cubic one's area)), on a rearranged form of hydroxylated tetragonal SrTiO₃(001), SrO-ended, with OH that bridge two Sr and lattice OH", "what_changes": "the halogen X", "about": "These values are gathered from the members' own records, and the series may have further members that aren't given here. A pair of members is compared in the methods that have both. The methods disagree on it if two put it in opposite orders, each by more than any stated margin, and it's otherwise too close to tell if one is within that margin. Signs are counted likewise. A percentage is null where the mean size is within the margin. Agreement between methods doesn't show that they're right.", "quantities": [{"quantity": "the mean energy of OH(surface) + HX(g) → X(surface) + H₂O(g), in eV", "methods_and_checks": ["r²SCAN+rVV10, on the lowest structures that a search on learned potentials and DFT's relaxations found. A mean or a change counts from the starting surface. RPBE, rev-vdW-DF2 and HSE06 are single points on the r²SCAN+rVV10 structures and lattice, and of those only rev-vdW-DF2 has dispersion. The cell keeps the untreated lattice, so a modified layer can be strained. Energies have no zero-point, thermal or spin–orbit terms, and none is a barrier. These values haven't been checked against measurements. The starting surface is a rearranged form, which a search with nothing added found below the surface as it was first made."], "members": [{"member": "F", "note": "The added atoms lie on the surface, and break none of its back bonds.", "r²SCAN+rVV10": -0.81, "RPBE": -0.82, "rev-vdW-DF2": -0.75, "HSE06": -0.81}, {"member": "Cl", "note": "The added atoms lie on the surface, and break none of its back bonds.", "r²SCAN+rVV10": -1.13, "RPBE": -1.05, "rev-vdW-DF2": -1.02, "HSE06": -1.14}, {"member": "Br", "note": "The added atoms lie on the surface, and break none of its back bonds.", "r²SCAN+rVV10": -1.28, "RPBE": -1.17, "rev-vdW-DF2": -1.14, "HSE06": -1.28}], "agreement": {"margin": 0.03, "all methods": {"on_each_member's_sign": {"agree": 3, "disagree": 0}, "on_each_pair's_order": {"agree": 3, "disagree": 0}}, "RPBE against r²SCAN+rVV10": {"on_each_member's_sign": {"agree": 3, "disagree": 0}, "on_each_pair's_order": {"agree": 3, "disagree": 0}, "mean_difference": 0.06, "mean_absolute_difference_as_percent_of_the_mean_size": 6.2, "mean_absolute_difference_in_changes_between_members_as_percent_of_their_mean_size": 25.5}, "rev-vdW-DF2 against r²SCAN+rVV10": {"on_each_member's_sign": {"agree": 3, "disagree": 0}, "on_each_pair's_order": {"agree": 3, "disagree": 0}, "mean_difference": 0.103, "mean_absolute_difference_as_percent_of_the_mean_size": 9.6, "mean_absolute_difference_in_changes_between_members_as_percent_of_their_mean_size": 17.0}, "HSE06 against r²SCAN+rVV10": {"on_each_member's_sign": {"agree": 3, "disagree": 0}, "on_each_pair's_order": {"agree": 3, "disagree": 0}, "mean_difference": -0.00333, "mean_absolute_difference_as_percent_of_the_mean_size": 0.3, "mean_absolute_difference_in_changes_between_members_as_percent_of_their_mean_size": 2.1}}}, {"quantity": "the rise of the vacuum level over the slab's inside, in eV", "methods_and_checks": ["r²SCAN+rVV10, on the lowest structures that a search on learned potentials and DFT's relaxations found. A mean or a change counts from the starting surface. RPBE, rev-vdW-DF2 and HSE06 are single points on the r²SCAN+rVV10 structures and lattice, and of those only rev-vdW-DF2 has dispersion. The cell keeps the untreated lattice, so a modified layer can be strained. Energies have no zero-point, thermal or spin–orbit terms, and none is a barrier. These values haven't been checked against measurements. The starting surface is a rearranged form, which a search with nothing added found below the surface as it was first made."], "members": [{"member": "F", "r²SCAN+rVV10": 0.28, "RPBE": 0.26, "rev-vdW-DF2": 0.27, "HSE06": 0.28}, {"member": "Cl", "r²SCAN+rVV10": 0.72, "RPBE": 0.71, "rev-vdW-DF2": 0.7, "HSE06": 0.73}, {"member": "Br", "r²SCAN+rVV10": 0.84, "RPBE": 0.82, "rev-vdW-DF2": 0.81, "HSE06": 0.85}], "agreement": {"margin": 0.03, "all methods": {"on_each_member's_sign": {"agree": 3, "disagree": 0}, "on_each_pair's_order": {"agree": 3, "disagree": 0}}, "RPBE against r²SCAN+rVV10": {"on_each_member's_sign": {"agree": 3, "disagree": 0}, "on_each_pair's_order": {"agree": 3, "disagree": 0}, "mean_difference": -0.0167, "mean_absolute_difference_as_percent_of_the_mean_size": 2.7, "mean_absolute_difference_in_changes_between_members_as_percent_of_their_mean_size": 1.8}, "rev-vdW-DF2 against r²SCAN+rVV10": {"on_each_member's_sign": {"agree": 3, "disagree": 0}, "on_each_pair's_order": {"agree": 3, "disagree": 0}, "mean_difference": -0.02, "mean_absolute_difference_as_percent_of_the_mean_size": 3.3, "mean_absolute_difference_in_changes_between_members_as_percent_of_their_mean_size": 3.6}, "HSE06 against r²SCAN+rVV10": {"on_each_member's_sign": {"agree": 3, "disagree": 0}, "on_each_pair's_order": {"agree": 3, "disagree": 0}, "mean_difference": 0.00667, "mean_absolute_difference_as_percent_of_the_mean_size": 1.1, "mean_absolute_difference_in_changes_between_members_as_percent_of_their_mean_size": 1.8}}}]}